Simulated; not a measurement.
{"series": "Wet etching by H₃PO₄ with H₃O⁺, with 3 further water molecules: Si–OH, with OH or OSiH₃ on the centre", "what_changes": "the number of OSiH₃ groups on the centre", "about": "These values are gathered from the members' own records, and the series may have further members that aren't given here. A pair of members is compared in the methods that have both. The methods disagree on it if two put it in opposite orders, each by more than any stated margin, and it's otherwise too close to tell if one is within that margin. Signs are counted likewise. A percentage is null where the mean size is within the margin. Agreement between methods doesn't show that they're right.", "quantities": [{"quantity": "the free-energy barrier at 25 °C, in kJ/mol, as the largest rise from the separate reactants, their complex or an intermediate", "methods_and_checks": ["Each cluster is a free molecule, whose name gives the bond that breaks after a dash, or as atoms 1 and 2 of its SMILES, and one step's rate isn't a film's etch rate. The functionals' values are def2-TZVPD single points by PySCF 2.15.1, in SMD water unless another continuum is named, on B3LYP-D4's structures, which a learned potential proposed, and with B3LYP-D4's vibrations. Any CCSD(T) is Psi4 1.11's DLPNO, with MP2's correction to the basis limit and ωB97M-V's solvation. The separate reactants are the cluster alone, and the etchant with its waters, each at 1 mol/L but for water, which is pure. Every method's barrier is along the path whose top is the lowest found by ωB97M-V, though it may start from a minimum beside that path, and every method's highest free energy is on that same path, which needn't be the lowest by the other methods. These calculations missed their check against measurements. ωB97M-V's barriers are 13 kJ/mol (17%) off on average for molecules in water, and order 49 of 53 clearly different pairs rightly, but its differences are about as far off as the measured ones are large. Against films' etch rates it's 27 kJ/mol (30%) off for Si, Ge and their compounds, and 44 (54%) too low for metals' oxides. It orders only 24 of 35 clear pairs of films rightly, and wrongly makes nitride faster than silica in dilute HF, and Ge slower than Si in H₂O₂.", "The etchant's parts start together, and the cost of bringing them together from a dilute bath is left out."], "members": [{"member": "Si(OH)₃–OH", "note": "Associative. Its zero leaves out the coming together of H₃PO₄ and H₃O⁺ from a dilute bath, whose free energy is +10 kJ/mol by ωB97M-V at 1 mol/L, from three waters round each.", "ωB97M-V": 62.0, "PBE0-D3(BJ)": 59.7, "r²SCAN-D4": 57.7, "LC-ωPBE-D3(BJ)": 66.7, "ωB97M-V in C-PCM": 70.7}, {"member": "Si(OSiH₃)(OH)₂–OH", "note": "Associative. Its zero leaves out the coming together of H₃PO₄ and H₃O⁺ from a dilute bath, whose free energy is +10 kJ/mol by ωB97M-V at 1 mol/L, from three waters round each.", "ωB97M-V": 73.4, "PBE0-D3(BJ)": 72.2, "r²SCAN-D4": 70.2, "LC-ωPBE-D3(BJ)": 73.7, "ωB97M-V in C-PCM": 83.6}, {"member": "Si(OSiH₃)₂(OH)–OH", "note": "Associative. Its zero leaves out the coming together of H₃PO₄ and H₃O⁺ from a dilute bath, whose free energy is +10 kJ/mol by ωB97M-V at 1 mol/L, from three waters round each.", "ωB97M-V": 74.4, "LC-ωPBE-D3(BJ)": 77.6, "ωB97M-V in C-PCM": 77.0}, {"member": "Si(OSiH₃)₃–OH", "note": "Associative. Its zero leaves out the coming together of H₃PO₄ and H₃O⁺ from a dilute bath, whose free energy is +10 kJ/mol by ωB97M-V at 1 mol/L, from three waters round each.", "ωB97M-V": 73.3, "PBE0-D3(BJ)": 72.0, "r²SCAN-D4": 71.3, "LC-ωPBE-D3(BJ)": 70.8, "ωB97M-V in C-PCM": 87.8}]}, {"quantity": "the path's highest free energy above the separate reactants at 25 °C, in kJ/mol", "methods_and_checks": ["Each cluster is a free molecule, whose name gives the bond that breaks after a dash, or as atoms 1 and 2 of its SMILES, and one step's rate isn't a film's etch rate. The functionals' values are def2-TZVPD single points by PySCF 2.15.1, in SMD water unless another continuum is named, on B3LYP-D4's structures, which a learned potential proposed, and with B3LYP-D4's vibrations. Any CCSD(T) is Psi4 1.11's DLPNO, with MP2's correction to the basis limit and ωB97M-V's solvation. The separate reactants are the cluster alone, and the etchant with its waters, each at 1 mol/L but for water, which is pure. Every method's barrier is along the path whose top is the lowest found by ωB97M-V, though it may start from a minimum beside that path, and every method's highest free energy is on that same path, which needn't be the lowest by the other methods. These calculations missed their check against measurements. ωB97M-V's barriers are 13 kJ/mol (17%) off on average for molecules in water, and order 49 of 53 clearly different pairs rightly, but its differences are about as far off as the measured ones are large. Against films' etch rates it's 27 kJ/mol (30%) off for Si, Ge and their compounds, and 44 (54%) too low for metals' oxides. It orders only 24 of 35 clear pairs of films rightly, and wrongly makes nitride faster than silica in dilute HF, and Ge slower than Si in H₂O₂.", "The etchant's parts start together, and the cost of bringing them together from a dilute bath is left out."], "members": [{"member": "Si(OH)₃–OH", "ωB97M-V": 62.0, "PBE0-D3(BJ)": 59.7, "r²SCAN-D4": 57.7, "LC-ωPBE-D3(BJ)": 66.7, "ωB97M-V in C-PCM": 70.7}, {"member": "Si(OSiH₃)(OH)₂–OH", "ωB97M-V": 73.4, "PBE0-D3(BJ)": 72.2, "r²SCAN-D4": 70.2, "LC-ωPBE-D3(BJ)": 73.7, "ωB97M-V in C-PCM": 83.6}, {"member": "Si(OSiH₃)₂(OH)–OH", "ωB97M-V": 74.4, "LC-ωPBE-D3(BJ)": 77.6, "ωB97M-V in C-PCM": 77.0}, {"member": "Si(OSiH₃)₃–OH", "ωB97M-V": 73.3, "PBE0-D3(BJ)": 72.0, "r²SCAN-D4": 71.3, "LC-ωPBE-D3(BJ)": 70.8, "ωB97M-V in C-PCM": 87.8}]}]}